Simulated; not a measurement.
{"property": "segregation of a dopant, solute or vacancy to a planar fault", "host": "ZnO", "host_structure": "wurtzite", "fault": "I1 stacking fault on (0 0 0 1)", "guest": "Ca on a site of Zn, neutral", "series": ["Guests on sites of Zn at the I1 stacking fault on (0 0 0 1) in wurtzite ZnO"], "definition": "A segregation energy is that of the cell with the guest at a site, less that with it at the reference, 11.4 Å from the fault's middle. A negative one means that the fault binds the guest. The record is for this charge alone, which needn't be the stable one.", "method": "r²SCAN, with plane waves and PAW, in a fixed periodic cell of 216 sites, in which the faults lie 23 Å apart and the guest 11.2 Å from its images. The learned potential PET-MAD, which knows no charge, relaxed 24 starts, with the guest or its neighbours pushed off each site. r²SCAN relaxed every atom, from each ideal site, shaken and without symmetry. The plane waves faded out smoothly about a cutoff of 540 eV, with Gaussian smearing of 0.01 eV, and energies are taken to zero width. The k-mesh was 2×2×1, shifted off Γ. The DFT code's search for lower electronic states ran on each final structure, and included magnetic ones. HSE06 and PBEsol repeated the main sites as single points on r²SCAN's structures, at 510 and 510 eV. The structures were scaled by 0.999 for PBEsol, which brings the pure host to that functional's own volume. There is no spin–orbit coupling, and no vibration or temperature. Neighbours are listed out to 2.40 Å, or to 1.22 times the nearest one's distance if that is more.", "known_errors": "No segregation energy has been checked against a measurement. Wider or longer cells moved ten guests' energies by 0.003 eV (3%) on average, and at most by 0.019. A search with about three times the starts, and harder shakes, changed one of 32 cases drawn at random by over 0.01 eV: an interstitial H, by 0.08. None of those guests had a lone pair.", "segregation_energy_on_the_site_nearest_the_fault's_middle_eV": {"r2SCAN": -0.017, "HSE06": -0.021, "PBEsol": -0.011}, "agreement": "The methods agree on the sign. They span 0.01, or 61% of their mean size.", "sites": [{"height_ang": -0.99, "segregation_energy_eV": {"r2SCAN": -0.017, "HSE06": -0.021, "PBEsol": -0.011}, "r2SCAN": {"without_the_guest": {"stacking": "cubic", "neighbours_ang": "3 O at 1.971, 1 O at 1.983", "bader_charge_e": 1.29}, "neighbours_ang": "3 O at 2.184, 1 O at 2.217", "move_off_the_site_ang": 0.06, "bader_charge_e": 1.54, "gap_on_a_mesh_that_misses_the_band_edges_eV": 1.9}}, {"height_ang": 1.62, "segregation_energy_eV": {"r2SCAN": 0.042, "HSE06": 0.034, "PBEsol": 0.038}, "r2SCAN": {"without_the_guest": {"stacking": "hexagonal", "neighbours_ang": "3 O at 1.971, 1 O at 1.978", "bader_charge_e": 1.28}, "neighbours_ang": "3 O at 2.184, 1 O at 2.199", "move_off_the_site_ang": 0.0, "bader_charge_e": 1.53, "gap_on_a_mesh_that_misses_the_band_edges_eV": 1.9}}, {"height_ang": -3.6, "segregation_energy_eV": {"r2SCAN": 0.006}, "r2SCAN": {"without_the_guest": {"stacking": "hexagonal", "neighbours_ang": "3 O at 1.971, 1 O at 1.978", "bader_charge_e": 1.29}, "neighbours_ang": "3 O at 2.183, 1 O at 2.210", "move_off_the_site_ang": 0.07, "bader_charge_e": 1.54, "gap_on_a_mesh_that_misses_the_band_edges_eV": 1.89}}, {"height_ang": 4.23, "segregation_energy_eV": {"r2SCAN": 0.002}, "r2SCAN": {"without_the_guest": {"stacking": "hexagonal", "neighbours_ang": "3 O at 1.971, 1 O at 1.978", "bader_charge_e": 1.29}, "neighbours_ang": "3 O at 2.183, 1 O at 2.211", "move_off_the_site_ang": 0.06, "bader_charge_e": 1.54, "gap_on_a_mesh_that_misses_the_band_edges_eV": 1.91}}, {"height_ang": 9.44, "segregation_energy_eV": {"r2SCAN": 0.0}, "r2SCAN": {"without_the_guest": {"stacking": "hexagonal", "neighbours_ang": "3 O at 1.971, 1 O at 1.978", "bader_charge_e": 1.29}, "neighbours_ang": "3 O at 2.183, 1 O at 2.211", "move_off_the_site_ang": 0.06, "bader_charge_e": 1.54, "gap_on_a_mesh_that_misses_the_band_edges_eV": 1.91}}, {"height_ang": -11.42, "role": "the reference", "stands_at_eV": 0.0, "r2SCAN": {"without_the_guest": {"stacking": "hexagonal", "neighbours_ang": "3 O at 1.971, 1 O at 1.978", "bader_charge_e": 1.29}, "neighbours_ang": "3 O at 2.183, 1 O at 2.211", "move_off_the_site_ang": 0.06, "bader_charge_e": 1.54, "gap_on_a_mesh_that_misses_the_band_edges_eV": 1.91}}], "change_in_the_fault's_energy_for_each_percent_of_those_sites_mJ_per_m2": {"about": "It's an estimate for dilute guests spread at random, with no segregation. One part sums the energies on the 4 atomic planes of Zn nearest the fault, and is uncertain by about 0.4, from the reference alone. The other is from the clean fault's energies in the DFT code under biaxial strains of ±2%, as each per cent changes the lattice by +0.123%, taken as alike along all axes.", "r2SCAN": 1.4, "its_parts": {"from_the_sites": 0.6, "from_the_lattice": 0.8}}, "relaxation_volume_at_the_reference_from_the_cell's_pressure_r2SCAN_ang3": 8.7, "clean_fault_r2SCAN": {"energy_mJ_per_m2": 34.0, "expansion_along_the_normal_ang": 0.012, "volume_for_each_site_ang3": 11.82}, "perfect_crystal_r2SCAN": {"space_group": "P6_3mc (186)", "unstrained_cell_to_which_the_indices_refer": {"a_ang": 3.236, "b_ang": 3.236, "c_ang": 5.212, "alpha": 90.0, "beta": 90.0, "gamma": 120.0}, "bulk_modulus_at_fixed_shape_and_sites_GPa": 150, "unstrained_gap_eV": 1.26}, "structures_r2SCAN": {"about": "The atoms are those nearest the guest, in Å from it, with z along the fault's normal.", "cell_ang": [[9.707, -5.604, 0.0], [0.0, 11.208, 0.0], [-1.618, 0.934, 23.465]], "at_a_height_of_-0.99_ang": ["Ca 0.000 0.000 0.000", "O 1.808 -1.044 -0.640", "O -1.808 -1.044 -0.641", "O 0.000 2.088 -0.641", "O 0.000 0.000 2.217", "O 0.000 0.000 -3.095", "Zn 1.672 -0.965 -2.593", "Zn -1.672 -0.965 -2.593", "Zn 0.000 1.930 -2.593", "Zn 1.641 2.865 0.059", "Zn 3.302 -0.011 0.059", "Zn -1.660 -2.854 0.058", "Zn 1.660 -2.854 0.059", "Zn -3.302 -0.011 0.058", "Zn -1.641 2.865 0.058", "Zn 0.000 -1.890 2.723", "Zn 1.637 0.945 2.723", "Zn -1.637 0.945 2.723"], "at_the_reference": ["Ca 0.000 0.000 0.000", "O -1.806 -1.043 -0.645", "O 1.806 -1.043 -0.644", "O 0.000 2.086 -0.644", "O 0.000 0.000 2.211", "O 0.000 0.000 -3.100", "Zn -1.671 -0.965 -2.596", "Zn 1.671 -0.965 -2.596", "Zn 0.000 1.929 -2.596", "Zn -3.301 -0.017 0.057", "Zn -1.636 2.867 0.057", "Zn 1.636 2.867 0.057", "Zn 3.301 -0.017 0.057", "Zn -1.665 -2.851 0.057", "Zn 1.665 -2.850 0.057", "Zn -1.637 -0.945 2.716", "Zn 0.000 1.890 2.716", "Zn 1.637 -0.945 2.716"]}, "run_times": ["r²SCAN relaxation of the perfect crystal, in the DFT code (4 atoms): 13 s on 8 vCPUs (AMD EPYC).", "r²SCAN relaxation of a fault, with single points of it and of the perfect crystal, in the DFT code (18 atoms): 54 s on 16 vCPUs (AMD EPYC).", "a search of a guest's sites and forms on the learned potential PET-MAD (216 atoms): 140 s on 16 vCPUs (AMD EPYC).", "r²SCAN runs of the wide cell without a guest, in the DFT code, 2 runs (216 atoms): 29 to 176 s each on 16 vCPUs (AMD EPYC).", "r²SCAN relaxation and single point of a guest at one site, in the DFT code, 6 runs (216 atoms): 366 to 994 s each on 16 vCPUs (AMD EPYC, Intel Xeon).", "HSE06 single points on r²SCAN's structures, in the DFT code (216 atoms): 71 s on one H100.", "PBEsol search for the perfect crystal's volume, in the DFT code (4 atoms): 4 s on 8 vCPUs (AMD EPYC).", "PBEsol single points on r²SCAN's structures, in the DFT code, 3 runs (216 atoms): 203 to 293 s each on 16 vCPUs (AMD EPYC, AMD EPYC 9755, Intel Xeon 6975P-C)."]}